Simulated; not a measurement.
{"material": "amorphous Si₆₀Al₃₂Y₈ oxynitride with 10% N", "family": "silicate, aluminate and oxynitride glasses", "design": {"Al": 32, "Mg": 0, "Sr": 0, "La": 0, "Y": 8, "Sc": 0, "Ta": 0, "Ti": 0, "nitrogen": 10}, "nominal_atomic_percent": {"Si": 22.11, "Al": 11.79, "Y": 2.95, "O": 56.84, "N": 6.32}, "method": "One small cell of this glass, which a learned potential quenched from the melt. r²SCAN in the DFT code relaxed the atoms without spin, in a cell whose volume the potential had set, and HSE06 was run on the result. A gap lies between a cell's highest filled and lowest empty levels at Γ, so tail and defect states count. The formation energy is from the elements' crystals and O₂ and N₂ molecules, with no correction. The quench is many orders of magnitude faster than any real melt's, and the glass has no hydrogen or pores, so a deposited film may be denser or lighter. This composition may crystallise, unmix or lose nitrogen when it is really melted.", "check_against_measurements": "None of these values has been checked against measurements.", "atoms_in_the_cell": {"Al": 10, "N": 5, "O": 46, "Si": 17, "Y": 3}, "shows_crystalline_order": false, "formation_energy_ev_per_atom": -2.852, "r2scan_gap_ev": 3.864, "hse06_gap_ev": 4.846, "relaxation": {"converged": true, "steps": 10, "energy_change_ev": -0.1, "largest_force_left_ev_per_angstrom": 0.029}, "structure_from_the_learned_potential": {"cubic_cell_side_angstrom": 10.262, "positions_angstrom": {"Al": [[7.403, 0.993, 3.565], [6.812, 6.226, 5.658], [0.09, 2.172, 0.74], [3.005, 1.556, 1.815], [8.661, 2.788, 8.766], [1.579, 0.074, 10.148], [3.881, 9.368, 6.791], [3.728, 8.548, 1.448], [9.163, 8.769, 9.451], [4.026, 4.797, 1.402]], "N": [[7.765, 0.027, 1.998], [0.107, 3.439, 7.748], [8.661, 1.883, 0.08], [9.598, 8.473, 0.939], [1.953, 6.356, 7.784]], "O": [[1.993, 8.572, 0.794], [8.478, 5.404, 1.111], [9.681, 2.87, 5.127], [5.502, 5.985, 4.538], [4.925, 10.038, 8.105], [7.671, 9.677, 9.544], [1.281, 1.03, 1.457], [0.514, 0.982, 6.588], [8.587, 7.454, 8.484], [7.953, 4.89, 5.561], [0.733, 6.54, 9.898], [6.402, 6.108, 9.833], [2.983, 2.731, 7.676], [3.256, 1.8, 3.66], [2.195, 9.363, 7.043], [1.114, 1.771, 9.453], [8.068, 0.125, 4.921], [5.377, 3.839, 8.459], [3.364, 6.017, 0.241], [3.743, 10.104, 2.362], [5.938, 1.035, 0.069], [3.93, 5.034, 6.725], [0.612, 6.34, 2.113], [7.153, 7.528, 1.754], [7.481, 2.846, 3.738], [9.35, 4.817, 3.482], [0.261, 3.75, 1.385], [4.15, 9.844, 5.159], [8.363, 1.883, 7.304], [6.432, 6.041, 7.372], [0.374, 9.578, 8.783], [5.664, 1.118, 3.652], [2.997, 6.787, 5.114], [7.461, 7.863, 5.781], [9.883, 8.821, 6.198], [8.014, 4.416, 8.707], [5.006, 2.907, 5.884], [3.834, 3.057, 1.437], [4.345, 7.677, 7.15], [1.931, 4.236, 9.498], [4.081, 7.499, 2.746], [8.931, 8.341, 3.617], [3.578, 5.018, 3.148], [4.859, 8.798, 0.076], [5.81, 5.05, 1.765], [3.302, 0.596, 10.164]], "Si": [[9.779, 2.257, 6.61], [1.594, 3.019, 8.493], [0.667, 9.733, 7.097], [8.56, 3.845, 4.474], [4.333, 3.552, 7.169], [7.527, 0.657, 0.407], [6.518, 4.991, 8.588], [8.572, 8.882, 5.135], [4.778, 0.075, 9.716], [8.348, 8.666, 2.105], [4.199, 0.463, 3.847], [4.037, 6.402, 3.904], [3.247, 6.497, 6.72], [6.966, 6.014, 1.158], [2.185, 5.836, 9.38], [9.835, 5.052, 1.983], [0.694, 7.506, 0.989]], "Y": [[6.332, 8.051, 8.445], [9.869, 5.855, 7.856], [5.074, 3.356, 3.806]]}}, "structure_relaxed_by_dft": {"cubic_cell_side_angstrom": 10.262, "positions_angstrom": {"Al": [[7.381, 0.993, 3.575], [6.81, 6.231, 5.642], [0.082, 2.179, 0.74], [2.948, 1.593, 1.902], [8.65, 2.766, 8.738], [1.587, 0.097, 10.131], [3.898, 9.376, 6.778], [3.74, 8.585, 1.466], [9.181, 8.761, 9.454], [4.028, 4.774, 1.407]], "N": [[7.736, 0.021, 2.002], [0.09, 3.418, 7.71], [8.663, 1.861, 0.063], [9.597, 8.476, 0.948], [1.971, 6.402, 7.783]], "O": [[1.999, 8.566, 0.835], [8.481, 5.402, 1.125], [9.656, 2.839, 5.104], [5.494, 5.987, 4.534], [4.969, 10.029, 8.083], [7.672, 9.644, 9.551], [1.264, 1.027, 1.459], [0.515, 0.987, 6.58], [8.632, 7.442, 8.474], [7.92, 4.87, 5.543], [0.758, 6.556, 9.919], [6.432, 6.125, 9.815], [2.987, 2.75, 7.701], [3.245, 1.812, 3.718], [2.214, 9.39, 7.054], [1.115, 1.799, 9.459], [8.073, 0.129, 4.922], [5.394, 3.846, 8.484], [3.394, 5.975, 0.217], [3.73, 10.154, 2.357], [5.93, 1.029, 0.047], [3.952, 5.046, 6.749], [0.61, 6.346, 2.136], [7.149, 7.522, 1.754], [7.473, 2.843, 3.726], [9.342, 4.818, 3.491], [0.266, 3.755, 1.396], [4.161, 9.803, 5.13], [8.341, 1.861, 7.289], [6.434, 6.04, 7.362], [0.376, 9.595, 8.78], [5.646, 1.132, 3.645], [2.998, 6.781, 5.112], [7.466, 7.874, 5.798], [9.892, 8.831, 6.189], [8.028, 4.409, 8.694], [5.024, 2.877, 5.947], [3.79, 3.044, 1.429], [4.365, 7.683, 7.133], [1.857, 4.276, 9.462], [4.081, 7.515, 2.75], [8.897, 8.319, 3.622], [3.586, 5.013, 3.152], [4.873, 8.799, 0.081], [5.815, 5.047, 1.74], [3.292, 0.556, 10.085]], "Si": [[9.747, 2.23, 6.587], [1.577, 3.028, 8.479], [0.679, 9.734, 7.085], [8.548, 3.831, 4.469], [4.341, 3.556, 7.204], [7.515, 0.646, 0.397], [6.533, 4.995, 8.582], [8.575, 8.886, 5.135], [4.777, 0.058, 9.69], [8.333, 8.668, 2.11], [4.185, 0.473, 3.86], [4.031, 6.403, 3.894], [3.265, 6.503, 6.709], [6.969, 6.015, 1.152], [2.204, 5.859, 9.375], [9.835, 5.059, 1.996], [0.697, 7.516, 1.015]], "Y": [[6.362, 8.045, 8.407], [9.912, 5.82, 7.901], [5.073, 3.355, 3.874]]}}, "run_times": ["a learned potential's quench at 7 K/ps in LAMMPS, 4 melts to a run, 4 runs (399 atoms): 3,030 to 3,105 s each on 4 vCPUs (AMD EPYC).", "a learned potential's quench of 6 small cells in LAMMPS (79 atoms): 215 s on 4 vCPUs (AMD EPYC).", "r²SCAN relaxation, 6 runs (79 to 81 atoms): 35 to 114 s each on 16 vCPUs (Intel Xeon).", "r²SCAN single point, 6 runs (79 to 81 atoms): 6 to 15 s each on 16 vCPUs (Intel Xeon).", "HSE06 single point, 6 runs (79 to 81 atoms): 18 to 27 s each on 16 vCPUs (Intel Xeon)."]}